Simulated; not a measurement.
{"material": "Pm-3m BaMoO₃(110) on C2/m Ga₂O₃(100)", "family": "metals on semiconductors and insulators", "design": {"substrate": "Ga2O3", "film": "BaMoO3", "fit": 1}, "method": "One abrupt interface between two stoichiometric slabs in vacuum, at 0 K, with the film strained to the substrate. Indices are on the axes of each space group's standard setting. Each crystal was relaxed beforehand in r²SCAN+rVV10 in VASP. The learned potential PET-MAD ranked its faces and endings, and with D3 chose the arrangement, and but for magnetic metals and some other magnets set the film's thinning and inner displacements and each slab's far face, which DFT holds as they are. r²SCAN+rVV10 in our DFT code (PAW, 480 eV, dipole correction) relaxed up to 6 Å on each side of the interface, and the same atoms of each slab alone, for up to three pairs of endings. The values are those of the pair with the highest work of separation less the cost of its two cuts, which is the potential's less what the bare slabs gain in DFT. Band edges are those of the unstrained bulk crystals in HSE06, plus any spin–orbit shift from r²SCAN in VASP, lined up by the atoms' potentials in each slab's middle, and followed to the interface along any field there.", "check_against_measurements": {"summary": "The barriers were compared with published measurements on 249 pairs, whatever face was measured and with a pair's two barriers related by its measured gap, and were 0.45 eV off for electrons and 0.53 for holes (root mean square), with the largest misses on wide gaps. Their differences between two substrates under one metal beat predicting none, though for electrons only narrowly without the gaps of over 5 eV, but those between two metals on one substrate didn't: they were 0.44 eV off against 0.38, though 70% of those measured at 0.2 eV or more had the right sign. The works were compared with those of 62 pairs, mostly from liquid drops on ceramics or glass and then raised by 28% (the median by which the solid metals' calculated surface energies exceed their liquids' measured surface tensions), and were 0.76 J/m² too high on average, most of all on nitrides, SiC and diamond, and their differences were worse than predicting none (1.04 against 0.54 J/m²). The dipole is unchecked. Where two metals' barriers were calculated to differ by 0.65 eV or more, the measured difference was typically a third of that, so a ranking of metals is the calculation's, and may not hold in real contacts. The 25 electron barriers that were calculated at 0.6 eV or less, with 1.5 eV or more for holes, were 0.5 eV too low on average. About a fifth of the library was added after this comparison: most of its magnets, ordered alloys and semimetals, every crystal of over 24 atoms, and those with Pr, Nd or a noble gas. Eleven electron barriers with those metals, seven of them Cr's, were then 0.77 eV off, or 0.43 without Cr on BN, which was 2.2 eV too low. Three more were stopped unfinished.", "properties": {"electron barrier": {"bar": "missed, with an error in a change of substrate of 0.63 eV, against a bar of 0.40 and 1.31 for predicting no change", "least_change_taken_as_resolved": "0.65 eV"}, "hole barrier": {"bar": "missed, with an error in a change of substrate of 0.80 eV, against a bar of 0.40 and 1.71 for predicting no change", "least_change_taken_as_resolved": "0.8 eV"}}, "failed": {"a barrier's change between two metals on one substrate": "an error of 0.44 eV, against a bar of 0.40 and 0.38 for predicting no change", "work of separation": "an error in a change of 1.04 J/m², against a bar of 0.45 and 0.54 for predicting no change"}}, "known_limit": "Against measurements of liquid metals on crystals with a gap, this method's works of separation did worse than predicting no change. They are those of ideal, clean faces, and can be many times the measured ones, above all on diamond, SiC and nitrides. Our DFT code often warns that a k-mesh, which is shifted off Γ, lacks the crystal's symmetry. For 107 bulk crystals with that warning, the HSE06 gaps were within 0.1 eV of VASP's. Its effect on the slabs is untested.", "warnings": ["Nothing tests how far the two crystals would react in time, or whether this interface could be grown. Other faces, endings or oxygen contents can give very different values."], "substrate": {"formula": "Ga2O3", "space_group": "C2/m", "lattice_lengths_A": [12.235, 3.04, 5.807], "face": "(100)", "cells_in_the_ending": 1, "outer_planes_before_relaxing": "GaO₂, Ga at 1.0 Å, O₂ at 2.1 Å", "on_the_relaxed_bare_face": "each element's outermost atom lies at a depth of 0.0 Å for O and 0.3 Å for Ga", "hse06_gap_eV": 4.17, "r2scan_rvv10_gap_without_spin_orbit_coupling_eV": 2.97, "spin_orbit_coupling_included": true, "bare_ionisation_energy_eV": 8.14, "bare_electron_affinity_eV": 3.97}, "film": {"formula": "BaMoO3", "space_group": "Pm-3m", "lattice_lengths_A": [4.03, 4.03, 4.03], "face": "(110)", "cells_in_the_ending": 1, "outer_planes_before_relaxing": "O, BaMoO at 1.4 Å, O₂ at 2.8 Å (the cut goes through a plane of O₂, and leaves it partly filled, with O)", "on_the_relaxed_bare_face": "each element's outermost atom lies at a depth of 0.0 Å for O, 1.2 Å for Ba and 1.2 Å for Mo", "note": "The lattice lengths are the unstrained crystal's, and the bare levels the strained film's.", "bare_work_function_eV": 3.33}, "fit": "3 cells of BaMoO₃(110) on 4 of Ga₂O₃(100), with [1-10] along [001], in 70.6 Å² and 235 atoms; the film is strained by +1.9% and +0.6% in the plane and −0.8% along its normal", "values": {"electron_barrier_eV": 0.49, "hole_barrier_eV": 3.67, "work_of_separation_J_per_m2": 0.86, "shortest_distance_across_A": 1.94, "interface_dipole_eV": -1.14}, "standard_errors": {}, "definitions": {"electron_barrier_eV": "The substrate's conduction edge less the Fermi level.", "hole_barrier_eV": "The Fermi level less the substrate's valence edge.", "work_of_separation_J_per_m2": "The energy to part the interface into two relaxed slabs, with the film still strained.", "shortest_distance_across_A": "The shortest distance between an atom of the substrate and one of the film.", "interface_dipole_eV": "How far joining raises the film's levels against the substrate's, from where a common vacuum level puts them."}, "search": ["the learned potential PET-MAD, with D3's dispersion, relaxed 32 placings, and has a work of separation of 0.88 J/m² for this one", "Ga₂O₃ ends, before relaxing and in one cell of its face, in GaO₂, Ga at 1.0 Å, O₂ at 2.1 Å", "BaMoO₃ ends, before relaxing and in one cell of its face, in O, BaMoO at 1.4 Å, O₂ at 2.8 Å (the cut goes through a plane of O₂, and leaves it partly filled, with O)"], "other_endings": [], "bonding": "shortest distance across 1.94 Å (O–Ga, the film's atom first); contacts within 1.17 times their covalent radii and 0.7 Å of both atoms' shortest: O–Ga 4.2 per nm² at 1.94–2.04 Å, Ba–O 5.7 per nm² at 2.85–3.01 Å, Ba–Ga 1.4 per nm² at 3.45 Å", "structure": {"cell_A": [[0.0, 5.807, 0.0], [-12.159, 0.0, 0.0], [0.0, 0.0, 51.2]], "symbols": "O O Ga Ga O O Ga Ga O O O O Ga Ga O O Ga Ga O O O O Ga Ga O O Ga Ga O O O O Ga Ga O O Ga Ga O O O O Ga Ga O O Ga Ga O O O O Ga Ga O O Ga Ga O O O O Ga Ga O O Ga Ga O O O O Ga Ga O O Ga Ga O O O O Ga Ga O O Ga Ga O O O O Ga Ga O O Ga Ga O O O O Ga Ga O O Ga Ga O O O O Ga Ga O O Ga Ga O O O O Ga Ga O O Ga Ga O O O O Ga Ga O O Ga Ga O O O O Ga Ga O O Ga Ga O O O O Ga Ga O O Ga Ga O O O Ba Mo O O O Ba Mo O O O Ba Mo O O O Ba Mo O O O Ba Mo O O O Ba Mo O O O Ba Mo O O O Ba Mo O O O Ba Mo O O O Ba Mo O O O Ba Mo O O O Ba Mo O O O Ba Mo O O O Ba Mo O O O Ba Mo O O", "substrate_atoms": 160, "positions_from_the_learned_potential_A": [[-7.6, 1.22, 6.83], [-7.6, 4.52, 6.85], [-9.12, 5.78, 7.11], [-7.6, 2.87, 7.71], [-9.12, 2.85, 8.77], [-9.12, 5.8, 9.0], [-7.6, 5.77, 10.01], [-6.08, 2.96, 10.72], [-7.6, 4.15, 10.85], [-7.6, 1.57, 10.92], [-9.12, 2.75, 12.74], [-6.08, 0.14, 12.83], [-7.6, 1.35, 12.91], [-9.12, 4.34, 13.72], [-7.6, 4.3, 14.76], [-7.6, 1.48, 14.84], [-9.12, 1.44, 15.88], [-7.6, 4.43, 16.69], [-9.12, 5.64, 16.77], [-9.12, 3.03, 16.85], [-7.6, 4.21, 18.68], [-7.6, 1.6, 18.77], [-9.12, 2.81, 18.85], [-7.6, 5.8, 19.66], [-9.12, 5.76, 20.7], [-9.12, 2.94, 20.78], [-7.6, 2.9, 21.82], [-6.08, 0.08, 22.63], [-7.6, 1.29, 22.71], [-7.6, 4.49, 22.8], [-9.1, 5.66, 24.62], [-6.06, 3.05, 24.77], [-7.58, 4.27, 24.77], [-9.07, 1.46, 25.5], [-7.62, 1.43, 26.65], [-7.59, 4.4, 26.73], [-9.14, 4.41, 27.68], [-7.65, 1.48, 28.58], [-9.18, 2.82, 28.68], [-9.25, 0.17, 28.68], [-4.56, 1.22, 6.83], [-4.56, 4.52, 6.85], [-6.08, 5.78, 7.11], [-4.56, 2.87, 7.71], [-6.08, 2.85, 8.77], [-6.08, 5.8, 9.0], [-4.56, 5.77, 10.01], [-3.04, 2.96, 10.72], [-4.56, 4.15, 10.85], [-4.56, 1.57, 10.92], [-6.08, 2.75, 12.74], [-3.04, 0.14, 12.83], [-4.56, 1.35, 12.91], [-6.08, 4.34, 13.72], [-4.56, 4.3, 14.76], [-4.56, 1.48, 14.84], [-6.08, 1.44, 15.88], [-4.56, 4.43, 16.69], [-6.08, 5.64, 16.77], [-6.08, 3.03, 16.85], [-4.56, 4.21, 18.68], [-4.56, 1.6, 18.77], [-6.08, 2.81, 18.85], [-4.56, 5.8, 19.66], [-6.08, 5.76, 20.7], [-6.08, 2.94, 20.78], [-4.56, 2.9, 21.82], [-3.04, 0.08, 22.63], [-4.56, 1.29, 22.71], [-4.56, 4.49, 22.8], [-6.07, 5.67, 24.66], [-3.06, 3.05, 24.77], [-4.56, 4.28, 24.81], [-6.07, 1.45, 25.64], [-4.56, 1.39, 26.72], [-4.56, 4.39, 26.8], [-6.1, 4.34, 27.8], [-4.56, 1.45, 28.65], [-6.13, 2.74, 28.76], [-6.17, 0.1, 28.84], [-1.52, 1.22, 6.83], [-1.52, 4.52, 6.85], [-3.04, 5.78, 7.11], [-1.52, 2.87, 7.71], [-3.04, 2.85, 8.77], [-3.04, 5.8, 9.0], [-1.52, 5.77, 10.01], [-0.0, 2.96, 10.72], [-1.52, 4.15, 10.85], [-1.52, 1.57, 10.92], [-3.04, 2.75, 12.74], [-0.0, 0.14, 12.83], [-1.52, 1.35, 12.91], [-3.04, 4.34, 13.72], [-1.52, 4.3, 14.76], [-1.52, 1.48, 14.84], [-3.04, 1.44, 15.88], [-1.52, 4.43, 16.69], [-3.04, 5.64, 16.77], [-3.04, 3.03, 16.85], [-1.52, 4.21, 18.68], [-1.52, 1.6, 18.77], [-3.04, 2.81, 18.85], [-1.52, 5.8, 19.66], [-3.04, 5.76, 20.7], [-3.04, 2.94, 20.78], [-1.52, 2.9, 21.82], [-0.0, 0.08, 22.63], [-1.52, 1.29, 22.71], [-1.52, 4.49, 22.8], [-3.05, 5.67, 24.66], [-0.03, 3.08, 24.67], [-1.54, 4.27, 24.77], [-3.05, 1.45, 25.64], [-1.5, 1.43, 26.65], [-1.53, 4.39, 26.73], [-3.02, 4.34, 27.81], [-1.46, 1.48, 28.58], [-2.99, 2.74, 28.76], [-2.95, 0.1, 28.84], [-10.64, 1.22, 6.83], [-10.64, 4.52, 6.85], [-0.0, 5.78, 7.11], [-10.64, 2.87, 7.71], [-0.0, 2.85, 8.77], [-0.0, 5.8, 9.0], [-10.64, 5.77, 10.01], [-9.12, 2.96, 10.72], [-10.64, 4.15, 10.85], [-10.64, 1.57, 10.92], [-12.16, 2.75, 12.74], [-9.12, 0.14, 12.83], [-10.64, 1.35, 12.91], [-12.16, 4.34, 13.72], [-10.64, 4.3, 14.76], [-10.64, 1.48, 14.84], [-12.16, 1.44, 15.88], [-10.64, 4.43, 16.69], [-12.16, 5.64, 16.77], [-12.16, 3.03, 16.85], [-10.64, 4.21, 18.68], [-10.64, 1.6, 18.77], [-12.16, 2.81, 18.85], [-10.64, 5.8, 19.66], [-12.16, 5.76, 20.7], [-12.16, 2.94, 20.78], [-10.64, 2.9, 21.82], [-9.12, 0.08, 22.63], [-10.64, 1.29, 22.71], [-10.64, 4.49, 22.8], [-0.02, 5.65, 24.62], [-9.09, 3.08, 24.68], [-10.64, 4.25, 24.74], [-0.05, 1.46, 25.5], [-10.64, 1.45, 26.46], [-10.64, 4.38, 26.65], [-12.14, 4.41, 27.68], [-10.64, 1.57, 28.29], [-12.09, 2.82, 28.68], [-12.02, 0.17, 28.68], [-8.61, 1.33, 44.37], [-6.59, 5.58, 43.13], [-8.62, 2.55, 43.08], [-6.59, 2.71, 43.04], [-8.61, 4.23, 41.75], [-8.61, 1.35, 41.57], [-6.59, 2.77, 40.24], [-8.61, 5.63, 40.26], [-6.59, 5.63, 40.29], [-8.61, 1.28, 38.84], [-8.61, 4.18, 38.84], [-6.59, 5.63, 37.43], [-8.61, 2.73, 37.43], [-6.59, 2.73, 37.43], [-8.62, 4.17, 35.98], [-8.62, 1.26, 36.04], [-6.6, 2.76, 34.66], [-8.63, 5.64, 34.56], [-6.6, 5.63, 34.58], [-8.62, 1.35, 33.29], [-8.68, 4.25, 33.05], [-6.51, 5.53, 31.58], [-8.61, 2.6, 31.86], [-6.53, 2.82, 31.96], [-8.23, 1.36, 30.6], [-0.5, 1.33, 44.37], [-10.64, 5.58, 43.13], [-0.51, 2.55, 43.08], [-10.64, 2.71, 43.04], [-0.51, 4.23, 41.75], [-0.51, 1.35, 41.57], [-10.64, 2.77, 40.24], [-0.51, 5.63, 40.26], [-10.64, 5.63, 40.29], [-0.51, 1.28, 38.84], [-0.51, 4.18, 38.84], [-10.64, 5.63, 37.43], [-0.51, 2.73, 37.43], [-10.64, 2.73, 37.43], [-0.49, 4.17, 35.98], [-0.5, 1.26, 36.04], [-10.64, 2.77, 34.62], [-0.48, 5.65, 34.56], [-10.64, 5.65, 34.58], [-0.5, 1.35, 33.29], [-0.44, 4.25, 33.05], [-10.64, 5.57, 31.17], [-0.51, 2.6, 31.86], [-10.64, 2.62, 31.73], [-0.88, 1.36, 30.6], [-4.56, 1.33, 44.37], [-2.54, 5.58, 43.13], [-4.56, 2.55, 43.08], [-2.53, 2.71, 43.04], [-4.56, 4.23, 41.75], [-4.56, 1.35, 41.57], [-2.54, 2.77, 40.24], [-4.56, 5.63, 40.26], [-2.53, 5.63, 40.29], [-4.56, 1.28, 38.84], [-4.56, 4.18, 38.84], [-2.53, 5.63, 37.43], [-4.56, 2.73, 37.43], [-2.53, 2.73, 37.43], [-4.56, 4.17, 36.02], [-4.56, 1.27, 36.05], [-2.52, 2.76, 34.66], [-4.56, 5.64, 34.61], [-2.52, 5.63, 34.58], [-4.56, 1.33, 33.32], [-4.56, 4.23, 33.2], [-2.61, 5.54, 31.58], [-4.56, 2.62, 31.94], [-2.59, 2.82, 31.96], [-4.56, 1.33, 30.63]], "relaxed_positions_A": [[-7.6, 1.22, 6.83], [-7.6, 4.52, 6.85], [-9.12, 5.78, 7.11], [-7.6, 2.87, 7.71], [-9.12, 2.85, 8.77], [-9.12, 5.8, 9.0], [-7.6, 5.77, 10.01], [-6.08, 2.96, 10.72], [-7.6, 4.15, 10.85], [-7.6, 1.57, 10.92], [-9.12, 2.75, 12.74], [-6.08, 0.14, 12.83], [-7.6, 1.35, 12.91], [-9.12, 4.34, 13.72], [-7.6, 4.3, 14.76], [-7.6, 1.48, 14.84], [-9.12, 1.44, 15.88], [-7.6, 4.43, 16.69], [-9.12, 5.64, 16.77], [-9.12, 3.03, 16.85], [-7.6, 4.21, 18.68], [-7.6, 1.6, 18.77], [-9.12, 2.81, 18.85], [-7.6, 5.8, 19.66], [-9.12, 5.76, 20.7], [-9.12, 2.94, 20.78], [-7.6, 2.9, 21.82], [-6.08, 0.08, 22.63], [-7.6, 1.29, 22.71], [-7.6, 4.49, 22.8], [-9.1, 5.66, 24.6], [-6.06, 3.04, 24.75], [-7.58, 4.27, 24.78], [-9.07, 1.46, 25.51], [-7.62, 1.42, 26.65], [-7.59, 4.38, 26.71], [-9.14, 4.4, 27.68], [-7.67, 1.46, 28.62], [-9.19, 2.81, 28.64], [-9.26, 0.17, 28.63], [-4.56, 1.22, 6.83], [-4.56, 4.52, 6.85], [-6.08, 5.78, 7.11], [-4.56, 2.87, 7.71], [-6.08, 2.85, 8.77], [-6.08, 5.8, 9.0], [-4.56, 5.77, 10.01], [-3.04, 2.96, 10.72], [-4.56, 4.15, 10.85], [-4.56, 1.57, 10.92], [-6.08, 2.75, 12.74], [-3.04, 0.14, 12.83], [-4.56, 1.35, 12.91], [-6.08, 4.34, 13.72], [-4.56, 4.3, 14.76], [-4.56, 1.48, 14.84], [-6.08, 1.44, 15.88], [-4.56, 4.43, 16.69], [-6.08, 5.64, 16.77], [-6.08, 3.03, 16.85], [-4.56, 4.21, 18.68], [-4.56, 1.6, 18.77], [-6.08, 2.81, 18.85], [-4.56, 5.8, 19.66], [-6.08, 5.76, 20.7], [-6.08, 2.94, 20.78], [-4.56, 2.9, 21.82], [-3.04, 0.08, 22.63], [-4.56, 1.29, 22.71], [-4.56, 4.49, 22.8], [-6.07, 5.67, 24.65], [-3.06, 3.04, 24.75], [-4.56, 4.27, 24.83], [-6.07, 1.44, 25.67], [-4.56, 1.38, 26.72], [-4.56, 4.37, 26.79], [-6.1, 4.33, 27.8], [-4.56, 1.44, 28.68], [-6.12, 2.72, 28.73], [-6.18, 0.09, 28.81], [-1.52, 1.22, 6.83], [-1.52, 4.52, 6.85], [-3.04, 5.78, 7.11], [-1.52, 2.87, 7.71], [-3.04, 2.85, 8.77], [-3.04, 5.8, 9.0], [-1.52, 5.77, 10.01], [-0.0, 2.96, 10.72], [-1.52, 4.15, 10.85], [-1.52, 1.57, 10.92], [-3.04, 2.75, 12.74], [0.0, 0.14, 12.83], [-1.52, 1.35, 12.91], [-3.04, 4.34, 13.72], [-1.52, 4.3, 14.76], [-1.52, 1.48, 14.84], [-3.04, 1.44, 15.88], [-1.52, 4.43, 16.69], [-3.04, 5.64, 16.77], [-3.04, 3.03, 16.85], [-1.52, 4.21, 18.68], [-1.52, 1.6, 18.77], [-3.04, 2.81, 18.85], [-1.52, 5.8, 19.66], [-3.04, 5.76, 20.7], [-3.04, 2.94, 20.78], [-1.52, 2.9, 21.82], [0.0, 0.08, 22.63], [-1.52, 1.29, 22.71], [-1.52, 4.49, 22.8], [-3.05, 5.67, 24.65], [-0.03, 3.06, 24.65], [-1.54, 4.26, 24.78], [-3.05, 1.44, 25.67], [-1.5, 1.42, 26.65], [-1.53, 4.38, 26.71], [-3.02, 4.33, 27.8], [-1.45, 1.46, 28.63], [-2.99, 2.72, 28.73], [-2.94, 0.09, 28.81], [-10.64, 1.22, 6.83], [-10.64, 4.52, 6.85], [-0.0, 5.78, 7.11], [-10.64, 2.87, 7.71], [-0.0, 2.85, 8.77], [-0.0, 5.8, 9.0], [-10.64, 5.77, 10.01], [-9.12, 2.96, 10.72], [-10.64, 4.15, 10.85], [-10.64, 1.57, 10.92], [-12.16, 2.75, 12.74], [-9.12, 0.14, 12.83], [-10.64, 1.35, 12.91], [-12.16, 4.34, 13.72], [-10.64, 4.3, 14.76], [-10.64, 1.48, 14.84], [-12.16, 1.44, 15.88], [-10.64, 4.43, 16.69], [-12.16, 5.64, 16.77], [-12.16, 3.03, 16.85], [-10.64, 4.21, 18.68], [-10.64, 1.6, 18.77], [-12.16, 2.81, 18.85], [-10.64, 5.8, 19.66], [-12.16, 5.76, 20.7], [-12.16, 2.94, 20.78], [-10.64, 2.9, 21.82], [-9.12, 0.08, 22.63], [-10.64, 1.29, 22.71], [-10.64, 4.49, 22.8], [-0.02, 5.66, 24.6], [-9.09, 3.06, 24.65], [-10.64, 4.24, 24.74], [-0.05, 1.46, 25.51], [-10.64, 1.46, 26.45], [-10.64, 4.38, 26.63], [-12.14, 4.4, 27.68], [-10.64, 1.55, 28.29], [-12.09, 2.81, 28.64], [-12.02, 0.17, 28.63], [-8.61, 1.36, 44.33], [-6.59, 5.62, 43.09], [-8.62, 2.58, 43.04], [-6.59, 2.75, 43.0], [-8.61, 4.26, 41.71], [-8.61, 1.38, 41.53], [-6.59, 2.8, 40.19], [-8.61, 5.67, 40.22], [-6.59, 5.66, 40.25], [-8.61, 1.31, 38.8], [-8.61, 4.22, 38.8], [-6.59, 5.67, 37.39], [-8.61, 2.76, 37.39], [-6.59, 2.76, 37.39], [-8.62, 4.19, 35.94], [-8.62, 1.29, 36.0], [-6.6, 2.76, 34.62], [-8.63, 5.65, 34.53], [-6.59, 5.65, 34.55], [-8.61, 1.38, 33.25], [-8.68, 4.26, 33.04], [-6.51, 5.61, 31.63], [-8.59, 2.66, 31.82], [-6.54, 2.86, 31.89], [-8.24, 1.33, 30.57], [-0.5, 1.36, 44.33], [-10.64, 5.62, 43.09], [-0.51, 2.58, 43.04], [-10.64, 2.75, 43.0], [-0.51, 4.26, 41.71], [-0.51, 1.38, 41.53], [-10.64, 2.8, 40.19], [-0.51, 5.67, 40.22], [-10.64, 5.66, 40.25], [-0.51, 1.31, 38.8], [-0.51, 4.22, 38.8], [-10.64, 5.67, 37.39], [-0.51, 2.76, 37.39], [-10.64, 2.76, 37.39], [-0.5, 4.19, 35.94], [-0.5, 1.29, 36.0], [-10.64, 2.76, 34.58], [-0.49, 5.65, 34.53], [-10.64, 5.66, 34.52], [-0.51, 1.38, 33.25], [-0.44, 4.26, 33.04], [-10.64, 5.66, 31.29], [-0.53, 2.66, 31.82], [-10.64, 2.66, 31.66], [-0.87, 1.33, 30.57], [-4.56, 1.36, 44.33], [-2.54, 5.62, 43.09], [-4.56, 2.58, 43.04], [-2.53, 2.75, 43.0], [-4.56, 4.26, 41.71], [-4.56, 1.38, 41.53], [-2.54, 2.8, 40.19], [-4.56, 5.67, 40.22], [-2.53, 5.66, 40.25], [-4.56, 1.31, 38.8], [-4.56, 4.22, 38.8], [-2.53, 5.67, 37.39], [-4.56, 2.76, 37.39], [-2.53, 2.76, 37.39], [-4.56, 4.2, 35.98], [-4.56, 1.3, 36.02], [-2.52, 2.76, 34.62], [-4.56, 5.65, 34.58], [-2.53, 5.65, 34.55], [-4.56, 1.37, 33.3], [-4.56, 4.25, 33.18], [-2.61, 5.61, 31.63], [-4.56, 2.68, 31.89], [-2.58, 2.86, 31.89], [-4.56, 1.3, 30.62]], "largest_force_eV_per_A": 0.036}, "run_times": ["structure search with the learned potential PET-MAD and D3 (235 atoms): 783 s on 16 vCPUs (AMD EPYC).", "r²SCAN+rVV10 potentials and edges of a bulk crystal in our DFT code (10 atoms): 6 s on 16 vCPUs (AMD EPYC).", "HSE06 band edges of a bulk crystal in our DFT code (10 atoms): 10 s on 16 vCPUs (AMD EPYC).", "r²SCAN+rVV10 relaxation of a slab in our DFT code, 3 runs (75 to 235 atoms): 157 to 1,062 s each on 16 vCPUs (AMD EPYC, Intel Xeon).", "r²SCAN+rVV10 single point of a slab in our DFT code (235 atoms): 415 s on 60 vCPUs (AMD EPYC).", "r²SCAN+rVV10 single point of a slab in our DFT code, 2 runs (75 to 160 atoms): 114 to 405 s each on 16 vCPUs (AMD EPYC, Intel Xeon)."]}